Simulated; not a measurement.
{"title": "Diffusion of Ar through ZrN, as an interstitial", "series": ["Ar in conducting nitrides, between the sites", "Light impurities in ZrN, between the sites"], "method": "Plane-wave PAW DFT in VASP 6.6.1, in a neutral periodic cell of the ideal crystal, of fixed size, with no spin–orbit coupling. The supercells have no spin, though PBEsol tested the guest's main structures for a moment. The learned potentials PET-OMat-S 1.0 and PET-MAD-S 1.6 proposed structures and shaped the optimiser's steps, and give none of the values. r²SCAN relaxed them with quicker settings: a coarse 2×2×2 k-mesh, a smearing of 0.2 eV, a cutoff of 400 eV, and softer PAW datasets, some with fewer semicore shells. Those also gave the guest's force constants, by central differences with the host held still. Its final energies are single points at 500 eV, with the recommended or harder datasets, on a 6×6×6 mesh in the coarse mesh's density (Harris's energy), extrapolated from a smearing of 0.1 eV to none. For those each structure was given any symmetry that it had within 0.1 Å, and stretched to those datasets' lattice, which was relaxed at 800 eV. r²SCAN+rVV10, PBEsol and RPBE gave single points at those structures on the coarse mesh, stretched to each one's own lattice (for r²SCAN+rVV10 only to first order, by the pressure), and take r²SCAN's correction for the mesh and its force constants. Each relaxed its own gases and elements.", "search": "Between them the potentials found 13 forms and tried 89 paths. r²SCAN's runs on those that could matter numbered 18 for single points, 1 for relaxations and 4 for searches for saddles. Each new saddle that converged was followed down to its ends. Twenty random cases were searched again, harder and from another seed but with the same potentials. They gave no path that was over 0.02 eV (1%) lower. The guest may push out a host atom that stays near, but the crystal has no other defect. In a real film, grain boundaries are often much faster than the lattice.", "definitions": "A migration barrier is the highest saddle of the lowest path found on which the guest can travel without end in those directions, over its lowest form. Directions are on the conventional cell's three axes. The diffusivity is a lone interstitial's, from harmonic transition-state theory for each hop found, summed over the crystal's network of them. It counts only the guest's own vibrations, and leaves out the host's, tunnelling, recrossing, expansion, melting and changes of phase. The theory fails where a barrier is under a few kT, and an error of 0.1 eV is 0.75 decades at 400 °C. The activation energy and D₀ are those of the tangent to ln D against 1/kT. The permeability is the interstitials' steady flux times a film's thickness, with 1 bar of each named gas on one side and no guest on the other. It assumes a dilute solution, surfaces in equilibrium with the gases, and that no compound of the guest forms, so under a reactive gas it's only a coefficient, to be scaled down to the guest's real activity. A relaxation volume is the defect's swelling of the crystal at a fixed shape: the rise in the cell's pressure times its volume, over the bulk modulus for an even scaling of the perfect crystal. A free crystal's can differ much where the crystal is anisotropic or its atoms shift under pressure, and a small one even in sign. The strain energy is roughly what the even swelling would release, and hasn't been taken off.", "known_errors": "We found no sound measurement for this sort of guest and host, so these values are unchecked. In tests, a still finer mesh moved barriers by up to 0.04 eV (3%) in eight cases, harder datasets at 600 eV by up to 0.01 eV (1%) in six, and a self-consistent density by as much in five. The fine mesh's own correction can be 0.2 eV (about 10%), so the path that the coarse one chose may not be quite the lowest. The cell's size wasn't tested. Relaxation volumes come from the coarse mesh, and were up to 12% off for five interstitials, and probably about 20% for copper's vacancy, though one doubtful test gave 50%. A hop that seemed to lie well under the highest had only one single point, which can miss its top.", "doubts": ["Some of these results are doubtful; see the notes after them."], "host": {"name": "ZrN", "structure": "rock salt", "space_group": "Fm-3m (225)", "r²SCAN lattice constants, Å": [4.586, 4.586, 4.586], "r²SCAN bulk modulus, under a uniform stretch with no relaxation, GPa": 263, "supercell": "128 sites, about 13 Å or more from their images", "formation energy, eV per atom": {"r²SCAN": -1.94, "r²SCAN+rVV10": -2.03, "PBEsol": -1.94, "RPBE": -1.55}, "r²SCAN mean Bader charges, e": {"Zr": 1.96, "N": -1.96}}, "traps": "In r²SCAN, the N vacancy binds this guest by 4.40 eV. With vacancies in equilibrium, r²SCAN has at most about 10^-6 of the guests as interstitials at 400 °C. So a measured diffusivity would be that much lower, unless the guest moves faster with vacancies, which wasn't calculated. Such traps lower the effective diffusivity, but not the steady permeation by interstitials.", "values": {"migration barrier in all three dimensions, eV": {"static": {"r²SCAN": 1.72, "r²SCAN+rVV10": 1.7, "PBEsol": 1.34, "RPBE": 1.48}, "with zero-point energies": {"r²SCAN": 1.7, "r²SCAN+rVV10": 1.69, "PBEsol": 1.33, "RPBE": 1.47}}, "agreement": "r²SCAN, r²SCAN+rVV10, PBEsol and RPBE put the lowest static barrier from 1.34 to 1.72 eV, a spread of 22% of r²SCAN's value.", "diffusivity": {"log₁₀ D, with D in m²/s": {"100 °C": {"r²SCAN": -30.2, "r²SCAN+rVV10": -30.0, "PBEsol": -25.2, "RPBE": -27.1}, "400 °C": {"r²SCAN": -19.9, "r²SCAN+rVV10": -19.8, "PBEsol": -17.1, "RPBE": -18.2}, "800 °C": {"r²SCAN": -15.1, "r²SCAN+rVV10": -15.1, "PBEsol": -13.4, "RPBE": -14.0}}, "activation energy at 400 °C, eV": {"r²SCAN": 1.71, "r²SCAN+rVV10": 1.7, "PBEsol": 1.34, "RPBE": 1.48}, "log₁₀ D₀ at 400 °C, with D₀ in m²/s": {"r²SCAN": -7.1, "r²SCAN+rVV10": -7.1, "PBEsol": -7.1, "RPBE": -7.1}}, "log₁₀ of the permeability, in atoms m⁻¹ s⁻¹": {"under Ar": {"100 °C": {"r²SCAN": -179.0, "r²SCAN+rVV10": -177.5, "PBEsol": -171.5, "RPBE": -176.0}, "400 °C": {"r²SCAN": -92.4, "r²SCAN+rVV10": -91.6, "PBEsol": -88.3, "RPBE": -90.8}, "800 °C": {"r²SCAN": -52.2, "r²SCAN+rVV10": -51.7, "PBEsol": -49.6, "RPBE": -51.2}}}}, "the lowest form, in r²SCAN": {"form": "The guest is on a site of N, 0.56 Å from its centre. An atom of N (2.3 Å from the guest) lies off the sites, or shares one.", "guest's nearest atoms' distances, Å": {"N": [2.33, 2.8, 2.8, 2.8], "Zr": [2.4, 2.4, 2.4, 2.83, 2.83, 2.83]}, "guest's Bader charge, e": -0.29, "guest's Bader volume, Å³": 14.2, "quanta of the guest's vibrations, meV": [37, 37, 40], "relaxation volume, Å³": 24.9, "strain energy of the fixed cell, eV": 0.33, "atoms around the guest (x y z from it, Å)": "N 1.35 -1.35 -1.35; Zr -2.34 -0.37 -0.37; Zr 0.37 -0.37 2.34; Zr 0.37 2.34 -0.37; N 0.32 1.97 1.97; N -1.97 1.97 -0.32; N -1.97 -0.32 1.97; Zr 0.33 -2.80 -0.33; Zr 0.33 -0.33 -2.80; Zr 2.80 -0.33 -0.33; N 2.63 -0.32 1.95; N -1.95 -0.32 -2.63; N 2.63 1.95 -0.32; N 0.32 1.95 -2.63; N -1.95 -2.63 -0.32; N 0.32 -2.63 1.95; Zr -1.96 1.96 1.96"}, "the highest saddle for travel in all three dimensions, in r²SCAN": {"on a hop in which": "an atom of N moves 0.99 Å", "form": "The guest is on a site of N, 0.34 Å from its centre. An atom of N (2.4 Å from the guest) lies off the sites, or shares one.", "guest's nearest atoms' distances, Å": {"N": [2.4, 2.91, 2.98, 2.98], "Zr": [2.45, 2.45, 2.49, 2.66, 2.81, 2.81]}, "guest's Bader charge, e": -0.3, "guest's Bader volume, Å³": 14.7, "quanta of the guest's vibrations, meV": [33, 34, 38], "relaxation volume, Å³": 23.7, "strain energy of the fixed cell, eV": 0.3, "atoms around the guest (x y z from it, Å)": "N 1.60 -0.81 -1.60; Zr -2.43 -0.16 -0.25; Zr 0.25 -0.16 2.43; Zr 0.25 2.47 -0.25; Zr 0.29 -2.63 -0.29; Zr 0.10 -0.14 -2.80; Zr 2.80 -0.14 -0.10; N -2.06 -0.14 2.06; N 0.22 2.14 2.06; N -2.06 2.14 -0.22; N -2.05 -2.42 -0.23; N 0.23 -2.42 2.05; N 2.53 -0.13 2.09; N -2.09 -0.13 -2.53; N 2.53 2.13 -0.22; N 0.22 2.13 -2.53"}, "path": {"about": "These hops can be repeated without end, with any steps between forms that differ by under 0.35 Å, which are taken to have no barrier and aren't listed. Energies here are r²SCAN's with the quicker settings, which can be 0.1 eV or more off, over form A, which is the lowest. A form with no energy wasn't fully relaxed in DFT, and its shape may be a learned potential's.", "forms": {"A": {"energy, eV": 0.0, "form": "The guest is on a site of N, 0.56 Å from its centre. An atom of N (2.3 Å from the guest) lies off the sites, or shares one.", "guest's nearest atoms' distances, Å": {"N": [2.33, 2.8, 2.8, 2.8], "Zr": [2.4, 2.4, 2.4, 2.83, 2.83, 2.83]}}, "B": {"energy, eV": null, "form": "The guest lies 1.92 Å from the nearest site, which is one of N.", "guest's nearest atoms' distances, Å": {"N": [2.29, 2.32, 2.33, 2.34], "Zr": [2.32, 2.34, 2.34, 2.36]}}, "C": {"energy, eV": null, "form": "The guest is on a site of N, 0.2 Å from its centre. An atom of N (2.4 Å from the guest) lies off the sites, or shares one.", "guest's nearest atoms' distances, Å": {"N": [2.41, 3.01, 3.1, 3.1], "Zr": [2.5, 2.5, 2.56, 2.61, 2.76, 2.76]}}}, "hops": [{"from": "A", "to": "B", "in which": "an atom of N moves 1.41 Å and the guest moves 1.37 Å", "top, eV": 1.18}, {"from": "B", "to": "A", "in which": "an atom of N moves 1.41 Å and the guest moves 1.37 Å", "top, eV": 1.18}, {"from": "A", "to": "C", "in which": "an atom of N moves 0.99 Å", "top, eV": 1.69}, {"from": "C", "to": "C", "in which": "an atom of N moves 0.7 Å", "top, eV": 1.53}, {"from": "C", "to": "A", "in which": "an atom of N moves 0.99 Å", "top, eV": 1.69}]}, "notes_on_the_results": {"doubts": ["The fixed cell holds 0.33 eV of strain with the lowest interstitial, and in a larger one its energy would probably be lower by half of that or more.", "The fixed cell holds 0.30 eV of strain with the highest saddle, and in a larger one its energy would probably be lower by half of that or more.", "At a limiting saddle it's mostly the host's atoms that move, so its prefactor assumes a quantum of 20 meV for them."]}, "run_times": ["a perfect crystal, relaxed in r²SCAN in VASP, 3 runs (2 atoms): 53 to 218 s each on 32 vCPUs (AMD EPYC).", "a perfect crystal, relaxed in PBEsol in VASP, 2 runs (2 atoms): 59 to 96 s each on 32 vCPUs (AMD EPYC).", "a perfect crystal, relaxed in RPBE in VASP, 2 runs (2 atoms): 71 to 82 s each on 32 vCPUs (AMD EPYC).", "a perfect crystal, relaxed in r²SCAN+rVV10 in VASP, 2 runs (2 atoms): 97 to 293 s each on 32 vCPUs (AMD EPYC, Intel Xeon).", "a reference gas, relaxed in r²SCAN in VASP, with its vibrations, 2 runs (1 to 2 atoms): 55 to 351 s each on 16 vCPUs (AMD EPYC).", "a reference gas, relaxed in PBEsol in VASP, with its vibrations, 2 runs (1 to 2 atoms): 25 to 131 s each on 16 vCPUs (AMD EPYC, Intel Xeon).", "a reference gas, relaxed in RPBE in VASP, with its vibrations, 2 runs (1 to 2 atoms): 31 to 185 s each on 16 vCPUs (AMD EPYC).", "a reference gas, relaxed in r²SCAN+rVV10 in VASP, with its vibrations, 2 runs (1 to 2 atoms): 80 to 1,448 s each on 16 vCPUs (AMD EPYC, Intel Xeon).", "single points in r²SCAN and r²SCAN+rVV10 in VASP, with Bader charges by critic2, and r²SCAN's levels on the fine mesh, 4 runs (128 to 129 atoms): 5,369 to 12,550 s each on 32 vCPUs (AMD EPYC, Intel Xeon).", "a PBEsol single point in VASP, on the coarse mesh, 4 runs (128 to 129 atoms): 1,003 to 1,195 s each on 16 vCPUs (AMD EPYC, Intel Xeon).", "a RPBE single point in VASP, on the coarse mesh, 4 runs (128 to 129 atoms): 791 to 1,169 s each on 16 vCPUs (AMD EPYC, Intel Xeon).", "a search for forms and paths with the learned potential PET-OMat-S 1.0, which only proposes structures (129 atoms): 527 s on 8 vCPUs (Intel Xeon).", "a search for forms and paths with the learned potential PET-MAD-S 1.6, which only proposes structures (129 atoms): 1,196 s on 8 vCPUs (AMD EPYC).", "the choice of the next runs, with any further paths from the learned potential PET-OMat-S 1.0, 9 runs: 2 to 203 s each on 4 vCPUs (AMD EPYC, Intel Xeon).", "a r²SCAN single point in VASP, to screen a proposed structure, 18 runs (129 atoms): 881 to 1,654 s each on 16 vCPUs (AMD EPYC, Intel Xeon).", "a r²SCAN relaxation in VASP, with the guest's force constants (129 atoms): 4,990 s on 32 vCPUs (AMD EPYC).", "a r²SCAN search for a saddle in VASP, with the guest's force constants and a descent to its ends, 4 runs (129 atoms): 4,414 to 11,488 s each on 32 vCPUs (AMD EPYC).", "PBEsol single points in VASP, with and without spin, 2 runs (129 atoms): 2,594 to 3,626 s each on 16 vCPUs (AMD EPYC, Intel Xeon)."]}